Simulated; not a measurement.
{"material": "Cm ScAl₃N₄(010) [wurtzite (11-20)] on Pnma Ca₂SiO₄(010)", "family": "junctions of semiconductors and insulators", "design": {"substrate": "Ca2SiO4", "film": "ScAl3N4", "fit": 1}, "method": "One abrupt interface between two stoichiometric slabs in vacuum, at 0 K, with the film strained to the substrate. Indices are on the axes of each space group's standard setting. Each crystal was relaxed beforehand in r²SCAN+rVV10 in VASP. The learned potential PET-MAD ranked its faces and endings, and with D3 chose the arrangement, and but for magnetic metals and some other magnets set the film's thinning and inner displacements and each slab's far face, which DFT holds as they are. r²SCAN+rVV10 in our DFT code (PAW, 480 eV, dipole correction) relaxed up to 6 Å on each side of the interface, and the same atoms of each slab alone, for up to three pairs of endings. The values are those of the pair with the highest work of separation less the cost of its two cuts, which is the potential's less what the bare slabs gain in DFT. Band edges are those of the unstrained bulk crystals in HSE06, plus any spin–orbit shift from r²SCAN in VASP, lined up by the atoms' potentials in each slab's middle, and followed to the interface along any field there.", "check_against_measurements": {"summary": "The valence offsets were compared with published measurements on 103 pairs, whatever face was measured, and the conduction offsets on 40, many of them derived from measured gaps. They were 0.91 and 0.93 eV off (root mean square). Half of the valence offsets were within 0.38 eV, but 19 missed by over 1 eV, and the worst by 3.9 eV. Sorted afterwards, those with a face that is said to be made neutral by a partly filled plane, or with a warning of a field, did no better than predicting no change, and those with a gap of over 6 eV were about 1.2 eV off. The work and the dipole are unchecked. About a fifth of the library was added after this comparison: most of its magnets, ordered alloys and semimetals, every crystal of over 24 atoms, and those with Pr, Nd or a noble gas.", "properties": {"valence offset": {"bar": "missed, with a mean error in a change of 0.92 eV, against a bar of 0.35 and 1.76 for predicting no change", "least_change_taken_as_resolved": "0.95 eV"}, "conduction offset": {"bar": "missed, with a mean error in a change of 0.70 eV, against a bar of 0.35 and 1.42 for predicting no change", "least_change_taken_as_resolved": "0.95 eV"}}}, "known_limit": "Our DFT code often warns that a k-mesh, which is shifted off Γ, lacks the crystal's symmetry. For 107 bulk crystals with that warning, the HSE06 gaps were within 0.1 eV of VASP's. Its effect on the slabs is untested.", "warnings": ["Only those faces of Ca₂SiO₄ that have small cells were tried, so it may have one of lower energy.", "ScAl₃N₄ is a small ordered cell, which stands for a crystal whose mixed atoms are usually disordered. Its gap and band edges may differ from a random one's by a few tenths of an eV.", "Nothing tests how far the two crystals would react in time, or whether this interface could be grown. Other faces, endings or oxygen contents can give very different values."], "caution": "Some of these results are doubtful; see the notes after them.", "substrate": {"formula": "Ca2SiO4", "space_group": "Pnma", "lattice_lengths_A": [11.174, 6.745, 5.072], "face": "(010)", "cells_in_the_ending": 1, "outer_planes_before_relaxing": "Ca, O₂ at 0.4 Å, Ca₂Si₂O₄ at 1.7 Å (the cut goes through a plane of Ca₂, and leaves it partly filled, with Ca)", "on_the_relaxed_bare_face": "each element's outermost atom lies at a depth of 0.0 Å for Ca, 0.0 Å for O and 1.4 Å for Si", "hse06_gap_eV": 5.93, "r2scan_rvv10_gap_without_spin_orbit_coupling_eV": 4.7, "spin_orbit_coupling_included": false, "bare_ionisation_energy_eV": 6.4, "bare_electron_affinity_eV": 0.47}, "film": {"formula": "ScAl3N4", "space_group": "Cm", "lattice_lengths_A": [11.554, 3.202, 5.592], "face": "(010)", "cells_in_the_ending": 1, "outer_planes_before_relaxing": "ScAl₃N₄, ScAl₃N₄ at 1.6 Å", "on_the_relaxed_bare_face": "each element's outermost atom lies at a depth of 0.0 Å for Sc, 0.1 Å for N and 0.4 Å for Al", "note": "The lattice lengths are the unstrained crystal's, and the bare levels the strained film's.", "hse06_gap_eV": 5.04, "r2scan_rvv10_gap_without_spin_orbit_coupling_eV": 4.23, "spin_orbit_coupling_included": false, "bare_ionisation_energy_eV": 6.03, "bare_electron_affinity_eV": 0.99}, "fit": "2 cells of ScAl₃N₄(010) on 2 of Ca₂SiO₄(010), with [101] along [001], in 113.4 Å² and 360 atoms; the film is strained by +0.3% and −0.1% in the plane and +0.0% along its normal", "values": {"valence_offset_eV": 1.4, "conduction_offset_eV": 0.51, "work_of_separation_J_per_m2": 1.57, "shortest_distance_across_A": 1.79, "interface_dipole_eV": 1.02, "alignment": "staggered (type II), with the lower conduction edge in Ca₂SiO₄ and the higher valence edge in ScAl₃N₄"}, "standard_errors": {}, "definitions": {"valence_offset_eV": "The film's valence edge less the substrate's.", "conduction_offset_eV": "The film's conduction edge less the substrate's.", "work_of_separation_J_per_m2": "The energy to part the interface into two relaxed slabs, with the film still strained.", "shortest_distance_across_A": "The shortest distance between an atom of the substrate and one of the film.", "interface_dipole_eV": "How far joining raises the film's levels against the substrate's, from where a common vacuum level puts them."}, "search": ["the learned potential PET-MAD, with D3's dispersion, relaxed 32 placings, and has a work of separation of 1.69 J/m² for this one", "Ca₂SiO₄ ends, before relaxing and in one cell of its face, in Ca, O₂ at 0.4 Å, Ca₂Si₂O₄ at 1.7 Å (the cut goes through a plane of Ca₂, and leaves it partly filled, with Ca)", "ScAl₃N₄ ends, before relaxing and in one cell of its face, in ScAl₃N₄, ScAl₃N₄ at 1.6 Å", "ScAl₃N₄'s indices are on its ordered cell's axes, and its (010) is the (11-20) face of its parent wurtzite"], "other_endings": [], "bonding": "shortest distance across 1.79 Å (Al–O, the film's atom first); contacts within 1.17 times their covalent radii and 0.7 Å of both atoms' shortest: Al–O 3.5 per nm² at 1.79–2.01 Å, N–Ca 7.9 per nm² at 2.26–2.87 Å, Sc–O 1.8 per nm² at 2.40–2.42 Å, Sc–Ca 0.9 per nm² at 2.77 Å, Al–Ca 2.6 per nm² at 2.77–2.95 Å", "structure": {"cell_A": [[10.145, 0.0, 0.0], [0.0, 11.174, 0.0], [0.0, 0.0, 51.84]], "symbols": "Ca O O Ca Ca Si Si O O O O O O Ca Ca O O Ca Ca Si Si O O O O O O Ca Ca O O Ca Ca Si Si O O O O O O Ca Ca O O Ca Ca Si Si O O O O O O Ca Ca O O Ca Ca Si Si O O O O O O Ca Ca O O Ca Ca Si Si O O O O O O Ca Ca O O Ca Ca Si Si O O O O O O Ca Ca O O Ca Ca Si Si O O O O O O Ca Ca O O Ca Ca Si Si O O O O O O Ca Ca O O Ca Ca Si Si O O O O O O Ca Ca O O Ca Ca Si Si O O O O O O Ca Ca O O Ca Ca Si Si O O O O O O Ca Sc Al Al Al N N N N Sc Al Al Al N N N N Sc Al Al Al N N N N Sc Al Al Al N N N N Sc Al Al Al N N N N Sc Al Al Al N N N N Sc Al Al Al N N N N Sc Al Al Al N N N N Sc Al Al Al N N N N Sc Al Al Al N N N N Sc Al Al Al N N N N Sc Al Al Al N N N N Sc Al Al Al N N N N Sc Al Al Al N N N N Sc Al Al Al N N N N Sc Al Al Al N N N N Sc Al Al Al N N N N Sc Al Al Al N N N N Sc Al Al Al N N N N Sc Al Al Al N N N N Sc Al Al Al N N N N Sc Al Al Al N N N N Sc Al Al Al N N N N Sc Al Al Al N N N N", "substrate_atoms": 168, "positions_from_the_learned_potential_A": [[9.94, 10.66, 6.6], [4.6, 8.24, 7.1], [3.61, 1.5, 6.62], [10.02, 3.19, 7.98], [2.58, 8.6, 8.38], [2.82, 1.03, 7.96], [4.88, 6.88, 8.04], [4.28, 5.37, 7.75], [3.41, 10.69, 8.2], [1.18, 0.95, 7.87], [1.39, 6.76, 8.25], [3.42, 1.92, 9.21], [4.05, 7.29, 9.45], [2.63, 5.45, 9.5], [10.11, 0.12, 9.76], [1.41, 9.44, 10.1], [0.97, 3.67, 10.03], [5.06, 7.98, 11.37], [2.58, 2.48, 11.4], [2.15, 10.13, 11.39], [0.38, 4.49, 11.34], [1.09, 5.97, 11.31], [1.51, 0.48, 11.41], [3.77, 10.17, 11.36], [3.83, 4.51, 11.36], [1.03, 3.77, 12.68], [1.51, 9.35, 12.68], [0.0, 0.0, 13.05], [2.54, 5.59, 13.05], [4.04, 7.41, 13.42], [3.56, 1.82, 13.42], [0.05, 3.14, 14.74], [2.48, 8.72, 14.74], [2.9, 1.08, 14.74], [4.71, 6.67, 14.74], [4.05, 5.15, 14.74], [3.56, 10.74, 14.74], [1.28, 1.04, 14.74], [1.26, 6.63, 14.74], [3.56, 1.82, 16.05], [4.04, 7.41, 16.05], [2.54, 5.59, 16.42], [0.0, 0.0, 16.42], [1.51, 9.35, 16.8], [1.03, 3.77, 16.8], [5.02, 8.04, 18.11], [2.59, 2.45, 18.11], [2.17, 10.09, 18.11], [0.37, 4.51, 18.11], [1.03, 6.02, 18.11], [1.51, 0.44, 18.11], [3.8, 10.13, 18.11], [3.81, 4.55, 18.11], [1.03, 3.77, 19.42], [1.51, 9.35, 19.42], [0.0, 0.0, 19.8], [2.54, 5.59, 19.8], [4.04, 7.41, 20.17], [3.56, 1.82, 20.17], [0.05, 3.15, 21.43], [2.45, 8.75, 21.49], [2.9, 1.07, 21.46], [4.69, 6.67, 21.49], [4.01, 5.16, 21.52], [3.53, 10.73, 21.45], [1.28, 1.08, 21.49], [1.24, 6.63, 21.5], [3.61, 1.8, 22.75], [4.04, 7.41, 22.81], [2.48, 5.69, 23.2], [0.01, 0.11, 23.25], [1.28, 9.34, 23.47], [1.07, 3.83, 23.5], [5.03, 8.08, 24.93], [2.69, 2.31, 24.71], [2.13, 9.99, 24.75], [0.31, 4.37, 24.83], [0.76, 5.92, 25.17], [1.64, 0.37, 24.79], [3.72, 9.89, 24.58], [3.82, 4.46, 24.69], [1.04, 3.51, 26.07], [1.52, 9.1, 26.0], [2.69, 5.08, 26.52], [4.86, 10.66, 6.6], [9.67, 8.24, 7.1], [8.69, 1.5, 6.62], [4.94, 3.19, 7.98], [7.66, 8.6, 8.38], [7.89, 1.03, 7.96], [9.95, 6.88, 8.04], [9.35, 5.37, 7.75], [8.48, 10.69, 8.2], [6.25, 0.95, 7.87], [6.47, 6.76, 8.25], [8.49, 1.92, 9.21], [9.12, 7.29, 9.45], [7.7, 5.45, 9.5], [5.04, 0.12, 9.76], [6.48, 9.44, 10.1], [6.04, 3.67, 10.03], [10.13, 7.98, 11.37], [7.65, 2.48, 11.4], [7.22, 10.13, 11.39], [5.45, 4.49, 11.34], [6.16, 5.97, 11.31], [6.58, 0.48, 11.41], [8.84, 10.17, 11.36], [8.9, 4.51, 11.36], [6.1, 3.77, 12.68], [6.58, 9.35, 12.68], [5.07, 0.0, 13.05], [7.61, 5.59, 13.05], [9.12, 7.41, 13.42], [8.64, 1.82, 13.42], [5.13, 3.14, 14.74], [7.56, 8.72, 14.74], [7.97, 1.08, 14.74], [9.78, 6.67, 14.74], [9.12, 5.15, 14.74], [8.63, 10.74, 14.74], [6.35, 1.04, 14.74], [6.33, 6.63, 14.74], [8.64, 1.82, 16.05], [9.12, 7.41, 16.05], [7.61, 5.59, 16.42], [5.07, 0.0, 16.42], [6.58, 9.35, 16.8], [6.1, 3.77, 16.8], [10.09, 8.04, 18.11], [7.66, 2.45, 18.11], [7.24, 10.09, 18.11], [5.44, 4.51, 18.11], [6.1, 6.02, 18.11], [6.58, 0.44, 18.11], [8.87, 10.13, 18.11], [8.88, 4.55, 18.11], [6.1, 3.77, 19.42], [6.58, 9.35, 19.42], [5.07, 0.0, 19.8], [7.61, 5.59, 19.8], [9.12, 7.41, 20.17], [8.64, 1.82, 20.17], [5.1, 3.12, 21.43], [7.55, 8.75, 21.49], [7.98, 1.07, 21.46], [9.76, 6.68, 21.49], [9.11, 5.16, 21.49], [8.66, 10.74, 21.5], [6.36, 1.02, 21.48], [6.31, 6.62, 21.5], [8.67, 1.84, 22.74], [9.09, 7.39, 22.81], [7.59, 5.6, 23.16], [5.03, 11.1, 23.21], [6.73, 9.37, 23.61], [6.14, 3.69, 23.44], [9.82, 8.35, 24.84], [7.62, 2.31, 24.63], [7.19, 10.21, 24.96], [5.43, 4.36, 24.75], [6.08, 5.85, 24.88], [6.44, 0.46, 24.84], [8.81, 10.54, 25.12], [8.85, 4.37, 24.77], [6.06, 3.48, 26.04], [6.7, 9.18, 26.13], [7.54, 5.04, 26.52], [4.33, 9.09, 45.24], [2.04, 10.85, 44.66], [9.59, 9.39, 44.78], [7.01, 10.78, 44.74], [3.8, 11.01, 44.95], [1.25, 9.23, 44.87], [8.75, 10.93, 45.15], [6.26, 9.16, 44.87], [9.42, 6.4, 43.56], [6.95, 8.24, 43.42], [4.43, 6.36, 43.46], [1.87, 8.2, 43.42], [8.86, 8.38, 43.42], [6.39, 6.38, 43.41], [3.74, 8.11, 43.54], [1.36, 6.38, 43.36], [4.38, 9.15, 41.89], [1.94, 11.06, 41.78], [9.5, 9.21, 41.82], [6.95, 11.01, 41.79], [3.85, 11.15, 41.82], [1.33, 9.19, 41.81], [8.82, 10.95, 41.88], [6.46, 9.16, 41.79], [9.47, 6.38, 40.23], [7.03, 8.28, 40.23], [4.43, 6.42, 40.23], [1.87, 8.24, 40.23], [8.94, 8.36, 40.23], [6.4, 6.42, 40.23], [3.73, 8.14, 40.23], [1.41, 6.38, 40.23], [4.4, 9.17, 38.63], [1.96, 11.07, 38.63], [9.5, 9.22, 38.63], [6.94, 11.03, 38.63], [3.87, 11.16, 38.63], [1.33, 9.21, 38.63], [8.81, 10.94, 38.63], [6.48, 9.17, 38.63], [9.47, 6.38, 37.03], [7.03, 8.28, 37.03], [4.43, 6.42, 37.03], [1.87, 8.24, 37.03], [8.94, 8.36, 37.03], [6.4, 6.42, 37.03], [3.73, 8.14, 37.03], [1.41, 6.38, 37.03], [4.4, 9.17, 35.43], [1.96, 11.07, 35.43], [9.5, 9.22, 35.43], [6.94, 11.03, 35.43], [3.87, 11.16, 35.43], [1.33, 9.21, 35.43], [8.81, 10.94, 35.43], [6.48, 9.17, 35.43], [9.47, 6.38, 33.83], [7.03, 8.28, 33.83], [4.43, 6.42, 33.83], [1.87, 8.24, 33.83], [8.94, 8.36, 33.83], [6.4, 6.42, 33.83], [3.73, 8.14, 33.83], [1.41, 6.38, 33.83], [4.38, 9.17, 32.19], [1.93, 11.07, 32.25], [9.52, 9.21, 32.21], [6.96, 11.03, 32.24], [3.84, 11.16, 32.23], [1.35, 9.2, 32.23], [8.83, 10.95, 32.17], [6.47, 9.18, 32.26], [9.46, 6.35, 30.53], [7.03, 8.29, 30.67], [4.45, 6.41, 30.74], [1.88, 8.24, 30.63], [8.94, 8.34, 30.61], [6.41, 6.42, 30.74], [3.78, 8.14, 30.51], [1.38, 6.4, 30.78], [4.4, 9.27, 28.87], [1.81, 11.08, 29.11], [9.54, 9.13, 28.94], [6.89, 11.02, 29.04], [3.68, 0.01, 29.07], [1.34, 9.23, 29.06], [8.73, 10.84, 28.82], [6.45, 9.18, 29.11], [9.89, 6.31, 27.29], [7.18, 8.26, 27.6], [4.66, 6.7, 28.02], [2.02, 8.29, 27.51], [9.04, 8.11, 27.42], [6.41, 6.54, 27.78], [3.86, 8.09, 27.24], [1.55, 6.54, 27.86], [4.33, 3.51, 45.24], [2.04, 5.27, 44.66], [9.59, 3.8, 44.78], [7.01, 5.19, 44.74], [3.8, 5.43, 44.95], [1.25, 3.64, 44.87], [8.75, 5.34, 45.15], [6.26, 3.57, 44.87], [9.42, 0.82, 43.56], [6.95, 2.66, 43.42], [4.43, 0.77, 43.46], [1.87, 2.62, 43.42], [8.86, 2.79, 43.42], [6.39, 0.79, 43.41], [3.74, 2.52, 43.54], [1.36, 0.8, 43.36], [4.38, 3.56, 41.89], [1.94, 5.47, 41.78], [9.5, 3.63, 41.82], [6.95, 5.43, 41.79], [3.85, 5.56, 41.82], [1.33, 3.61, 41.81], [8.82, 5.37, 41.88], [6.46, 3.57, 41.79], [9.47, 0.79, 40.23], [7.03, 2.69, 40.23], [4.43, 0.83, 40.23], [1.87, 2.65, 40.23], [8.94, 2.78, 40.23], [6.4, 0.83, 40.23], [3.73, 2.56, 40.23], [1.41, 0.79, 40.23], [4.4, 3.58, 38.63], [1.96, 5.48, 38.63], [9.5, 3.63, 38.63], [6.94, 5.44, 38.63], [3.87, 5.57, 38.63], [1.33, 3.62, 38.63], [8.81, 5.35, 38.63], [6.48, 3.58, 38.63], [9.47, 0.79, 37.03], [7.03, 2.69, 37.03], [4.43, 0.83, 37.03], [1.87, 2.65, 37.03], [8.94, 2.78, 37.03], [6.4, 0.83, 37.03], [3.73, 2.56, 37.03], [1.41, 0.79, 37.03], [4.4, 3.58, 35.43], [1.96, 5.48, 35.43], [9.5, 3.63, 35.43], [6.94, 5.44, 35.43], [3.87, 5.57, 35.43], [1.33, 3.62, 35.43], [8.81, 5.35, 35.43], [6.48, 3.58, 35.43], [9.47, 0.79, 33.83], [7.03, 2.69, 33.83], [4.43, 0.83, 33.83], [1.87, 2.65, 33.83], [8.94, 2.78, 33.83], [6.4, 0.83, 33.83], [3.73, 2.56, 33.83], [1.41, 0.79, 33.83], [4.38, 3.57, 32.2], [1.93, 5.46, 32.29], [9.49, 3.6, 32.2], [6.97, 5.43, 32.28], [3.84, 5.56, 32.26], [1.32, 3.62, 32.24], [8.83, 5.35, 32.18], [6.46, 3.59, 32.25], [9.42, 0.75, 30.46], [6.98, 2.67, 30.66], [4.4, 0.83, 30.65], [1.81, 2.63, 30.65], [8.88, 2.76, 30.6], [6.37, 0.82, 30.68], [3.71, 2.56, 30.56], [1.34, 0.8, 30.73], [4.33, 3.52, 28.91], [1.92, 5.48, 29.29], [9.36, 3.51, 28.91], [6.96, 5.47, 29.21], [3.84, 5.5, 29.13], [1.23, 3.67, 29.07], [8.81, 5.3, 28.79], [6.4, 3.64, 29.1], [9.36, 0.59, 27.1], [6.81, 2.51, 27.62], [4.28, 1.02, 27.67], [1.61, 2.54, 27.59], [8.63, 2.59, 27.37], [6.06, 0.89, 27.74], [3.44, 2.58, 27.21], [1.03, 0.87, 27.77]], "relaxed_positions_A": [[9.94, 10.66, 6.6], [4.6, 8.24, 7.1], [3.61, 1.5, 6.62], [10.02, 3.19, 7.98], [2.58, 8.6, 8.38], [2.82, 1.03, 7.96], [4.88, 6.88, 8.04], [4.28, 5.37, 7.75], [3.41, 10.69, 8.2], [1.18, 0.95, 7.87], [1.39, 6.76, 8.25], [3.42, 1.92, 9.21], [4.05, 7.29, 9.45], [2.63, 5.45, 9.5], [10.11, 0.12, 9.76], [1.41, 9.44, 10.1], [0.97, 3.67, 10.03], [5.06, 7.98, 11.37], [2.58, 2.48, 11.4], [2.15, 10.13, 11.39], [0.38, 4.49, 11.34], [1.09, 5.97, 11.31], [1.51, 0.48, 11.41], [3.77, 10.17, 11.36], [3.83, 4.51, 11.36], [1.03, 3.77, 12.68], [1.51, 9.35, 12.68], [0.0, 0.0, 13.05], [2.54, 5.59, 13.05], [4.04, 7.41, 13.42], [3.56, 1.82, 13.42], [0.05, 3.14, 14.74], [2.48, 8.72, 14.74], [2.9, 1.08, 14.74], [4.71, 6.67, 14.74], [4.05, 5.15, 14.74], [3.56, 10.74, 14.74], [1.28, 1.04, 14.74], [1.26, 6.63, 14.74], [3.56, 1.82, 16.05], [4.04, 7.41, 16.05], [2.54, 5.59, 16.42], [0.0, 0.0, 16.42], [1.51, 9.35, 16.8], [1.03, 3.77, 16.8], [5.02, 8.04, 18.11], [2.59, 2.45, 18.11], [2.17, 10.09, 18.11], [0.37, 4.51, 18.11], [1.03, 6.02, 18.11], [1.51, 0.44, 18.11], [3.8, 10.13, 18.11], [3.81, 4.55, 18.11], [1.03, 3.77, 19.42], [1.51, 9.35, 19.42], [0.0, 0.0, 19.8], [2.54, 5.59, 19.8], [4.04, 7.41, 20.17], [3.56, 1.82, 20.17], [0.05, 3.15, 21.44], [2.45, 8.74, 21.5], [2.9, 1.06, 21.46], [4.69, 6.67, 21.49], [4.0, 5.16, 21.52], [3.54, 10.72, 21.45], [1.28, 1.07, 21.49], [1.24, 6.63, 21.5], [3.61, 1.8, 22.75], [4.04, 7.41, 22.81], [2.49, 5.7, 23.21], [0.01, 0.11, 23.26], [1.29, 9.34, 23.47], [1.07, 3.82, 23.5], [5.02, 8.07, 24.93], [2.68, 2.33, 24.71], [2.13, 10.0, 24.76], [0.33, 4.37, 24.83], [0.8, 5.93, 25.15], [1.63, 0.37, 24.78], [3.72, 9.89, 24.61], [3.82, 4.47, 24.7], [1.04, 3.53, 26.07], [1.51, 9.1, 26.0], [2.68, 5.11, 26.52], [4.86, 10.66, 6.6], [9.67, 8.24, 7.1], [8.69, 1.5, 6.62], [4.94, 3.19, 7.98], [7.66, 8.6, 8.38], [7.89, 1.03, 7.96], [9.95, 6.88, 8.04], [9.35, 5.37, 7.75], [8.48, 10.69, 8.2], [6.25, 0.95, 7.87], [6.47, 6.76, 8.25], [8.49, 1.92, 9.21], [9.12, 7.29, 9.45], [7.7, 5.45, 9.5], [5.04, 0.12, 9.76], [6.48, 9.44, 10.1], [6.04, 3.67, 10.03], [10.13, 7.98, 11.37], [7.65, 2.48, 11.4], [7.22, 10.13, 11.39], [5.45, 4.49, 11.34], [6.16, 5.97, 11.31], [6.58, 0.48, 11.41], [8.84, 10.17, 11.36], [8.9, 4.51, 11.36], [6.1, 3.77, 12.68], [6.58, 9.35, 12.68], [5.07, 0.0, 13.05], [7.61, 5.59, 13.05], [9.12, 7.41, 13.42], [8.64, 1.82, 13.42], [5.13, 3.14, 14.74], [7.56, 8.72, 14.74], [7.97, 1.08, 14.74], [9.78, 6.67, 14.74], [9.12, 5.15, 14.74], [8.63, 10.74, 14.74], [6.35, 1.04, 14.74], [6.33, 6.63, 14.74], [8.64, 1.82, 16.05], [9.12, 7.41, 16.05], [7.61, 5.59, 16.42], [5.07, 0.0, 16.42], [6.58, 9.35, 16.8], [6.1, 3.77, 16.8], [10.09, 8.04, 18.11], [7.66, 2.45, 18.11], [7.24, 10.09, 18.11], [5.44, 4.51, 18.11], [6.1, 6.02, 18.11], [6.58, 0.44, 18.11], [8.87, 10.13, 18.11], [8.88, 4.55, 18.11], [6.1, 3.77, 19.42], [6.58, 9.35, 19.42], [5.07, 0.0, 19.8], [7.61, 5.59, 19.8], [9.12, 7.41, 20.17], [8.64, 1.82, 20.17], [5.1, 3.12, 21.44], [7.55, 8.74, 21.5], [7.98, 1.06, 21.46], [9.76, 6.67, 21.49], [9.1, 5.15, 21.48], [8.67, 10.73, 21.5], [6.36, 1.01, 21.48], [6.31, 6.61, 21.49], [8.67, 1.84, 22.74], [9.09, 7.39, 22.81], [7.59, 5.59, 23.16], [5.03, 11.1, 23.22], [6.72, 9.37, 23.6], [6.14, 3.69, 23.44], [9.83, 8.34, 24.83], [7.62, 2.31, 24.63], [7.19, 10.21, 24.95], [5.44, 4.36, 24.75], [6.09, 5.86, 24.89], [6.45, 0.46, 24.84], [8.81, 10.53, 25.11], [8.86, 4.39, 24.78], [6.06, 3.47, 26.03], [6.71, 9.17, 26.13], [7.52, 5.03, 26.53], [4.33, 9.1, 45.25], [2.04, 10.86, 44.67], [9.59, 9.39, 44.8], [7.01, 10.79, 44.76], [3.8, 11.02, 44.96], [1.26, 9.24, 44.88], [8.76, 10.93, 45.16], [6.27, 9.16, 44.88], [9.42, 6.41, 43.57], [6.95, 8.25, 43.43], [4.43, 6.36, 43.48], [1.88, 8.21, 43.43], [8.86, 8.38, 43.44], [6.4, 6.39, 43.42], [3.75, 8.11, 43.56], [1.36, 6.39, 43.38], [4.39, 9.15, 41.9], [1.95, 11.06, 41.79], [9.5, 9.22, 41.83], [6.95, 11.02, 41.8], [3.86, 11.15, 41.83], [1.33, 9.2, 41.83], [8.83, 10.96, 41.9], [6.46, 9.16, 41.81], [9.47, 6.38, 40.24], [7.03, 8.28, 40.24], [4.44, 6.43, 40.24], [1.87, 8.24, 40.24], [8.94, 8.37, 40.24], [6.4, 6.42, 40.24], [3.74, 8.15, 40.24], [1.41, 6.38, 40.24], [4.4, 9.17, 38.64], [1.96, 11.08, 38.64], [9.51, 9.22, 38.64], [6.95, 11.04, 38.64], [3.87, 11.16, 38.64], [1.33, 9.22, 38.64], [8.81, 10.94, 38.64], [6.49, 9.17, 38.64], [9.47, 6.38, 37.04], [7.03, 8.28, 37.04], [4.44, 6.43, 37.04], [1.87, 8.24, 37.04], [8.94, 8.37, 37.04], [6.4, 6.42, 37.04], [3.74, 8.15, 37.04], [1.41, 6.38, 37.04], [4.4, 9.17, 35.44], [1.96, 11.08, 35.44], [9.51, 9.22, 35.44], [6.95, 11.04, 35.44], [3.87, 11.16, 35.44], [1.33, 9.22, 35.44], [8.81, 10.94, 35.44], [6.49, 9.17, 35.44], [9.47, 6.38, 33.84], [7.03, 8.28, 33.84], [4.44, 6.43, 33.84], [1.87, 8.24, 33.84], [8.94, 8.37, 33.84], [6.4, 6.42, 33.84], [3.74, 8.15, 33.84], [1.41, 6.38, 33.84], [4.38, 9.17, 32.19], [1.93, 11.08, 32.26], [9.53, 9.21, 32.21], [6.96, 11.04, 32.25], [3.85, 11.16, 32.24], [1.36, 9.21, 32.24], [8.84, 10.95, 32.19], [6.46, 9.18, 32.27], [9.46, 6.35, 30.52], [7.02, 8.3, 30.68], [4.46, 6.41, 30.74], [1.89, 8.24, 30.64], [8.94, 8.34, 30.62], [6.41, 6.42, 30.75], [3.8, 8.14, 30.51], [1.37, 6.41, 30.79], [4.38, 9.28, 28.86], [1.8, 11.09, 29.12], [9.55, 9.13, 28.95], [6.88, 11.02, 29.04], [3.68, 0.01, 29.07], [1.35, 9.23, 29.08], [8.73, 10.83, 28.84], [6.43, 9.18, 29.11], [9.87, 6.29, 27.27], [7.18, 8.26, 27.6], [4.67, 6.7, 28.02], [1.99, 8.29, 27.52], [9.04, 8.1, 27.44], [6.41, 6.54, 27.79], [3.84, 8.06, 27.24], [1.5, 6.55, 27.88], [4.33, 3.51, 45.25], [2.04, 5.27, 44.67], [9.59, 3.81, 44.8], [7.01, 5.2, 44.76], [3.8, 5.43, 44.96], [1.26, 3.65, 44.88], [8.76, 5.34, 45.16], [6.27, 3.57, 44.88], [9.42, 0.82, 43.57], [6.95, 2.66, 43.43], [4.43, 0.78, 43.48], [1.88, 2.62, 43.43], [8.86, 2.8, 43.44], [6.4, 0.8, 43.42], [3.75, 2.52, 43.56], [1.36, 0.8, 43.38], [4.39, 3.57, 41.9], [1.95, 5.47, 41.79], [9.5, 3.63, 41.83], [6.95, 5.43, 41.8], [3.86, 5.57, 41.83], [1.33, 3.61, 41.83], [8.83, 5.37, 41.9], [6.46, 3.58, 41.81], [9.47, 0.79, 40.24], [7.03, 2.7, 40.24], [4.44, 0.84, 40.24], [1.87, 2.66, 40.24], [8.94, 2.78, 40.24], [6.4, 0.84, 40.24], [3.74, 2.56, 40.24], [1.41, 0.79, 40.24], [4.4, 3.59, 38.64], [1.96, 5.49, 38.64], [9.51, 3.63, 38.64], [6.95, 5.45, 38.64], [3.87, 5.58, 38.64], [1.33, 3.63, 38.64], [8.81, 5.36, 38.64], [6.49, 3.59, 38.64], [9.47, 0.79, 37.04], [7.03, 2.7, 37.04], [4.44, 0.84, 37.04], [1.87, 2.66, 37.04], [8.94, 2.78, 37.04], [6.4, 0.84, 37.04], [3.74, 2.56, 37.04], [1.41, 0.79, 37.04], [4.4, 3.59, 35.44], [1.96, 5.49, 35.44], [9.51, 3.63, 35.44], [6.95, 5.45, 35.44], [3.87, 5.58, 35.44], [1.33, 3.63, 35.44], [8.81, 5.36, 35.44], [6.49, 3.59, 35.44], [9.47, 0.79, 33.84], [7.03, 2.7, 33.84], [4.44, 0.84, 33.84], [1.87, 2.66, 33.84], [8.94, 2.78, 33.84], [6.4, 0.84, 33.84], [3.74, 2.56, 33.84], [1.41, 0.79, 33.84], [4.38, 3.57, 32.2], [1.94, 5.47, 32.3], [9.51, 3.61, 32.21], [6.97, 5.44, 32.29], [3.84, 5.56, 32.27], [1.33, 3.62, 32.24], [8.84, 5.36, 32.19], [6.46, 3.59, 32.26], [9.41, 0.75, 30.47], [6.99, 2.68, 30.67], [4.42, 0.83, 30.65], [1.82, 2.63, 30.65], [8.89, 2.77, 30.61], [6.38, 0.82, 30.68], [3.72, 2.56, 30.56], [1.33, 0.8, 30.74], [4.33, 3.52, 28.9], [1.92, 5.49, 29.3], [9.37, 3.51, 28.91], [6.96, 5.46, 29.21], [3.83, 5.5, 29.12], [1.24, 3.67, 29.08], [8.81, 5.3, 28.79], [6.4, 3.65, 29.09], [9.36, 0.59, 27.12], [6.82, 2.5, 27.62], [4.28, 1.01, 27.65], [1.62, 2.54, 27.59], [8.63, 2.59, 27.37], [6.06, 0.89, 27.74], [3.44, 2.58, 27.2], [1.03, 0.87, 27.78]], "largest_force_eV_per_A": 0.049}, "notes_on_the_results": {"warnings": ["Ca₂SiO₄'s bare levels, and so the dipole, are those of its partly filled plane, and may be far from a real surface's. So may the line-up, where the crystals hardly bond."]}, "run_times": ["structure search with the learned potential PET-MAD and D3 (360 atoms): 1,004 s on 16 vCPUs (AMD EPYC).", "r²SCAN+rVV10 potentials and edges of a bulk crystal in our DFT code, 2 runs (8 to 28 atoms): 4 to 15 s each on 16 vCPUs (AMD EPYC).", "HSE06 band edges of a bulk crystal in our DFT code (28 atoms): 21 s on 60 vCPUs (AMD EPYC).", "HSE06 band edges of a bulk crystal in our DFT code (8 atoms): 8 s on 16 vCPUs (AMD EPYC).", "r²SCAN+rVV10 relaxation of a slab in our DFT code, 3 runs (168 to 360 atoms): 206 to 835 s each on 16 vCPUs (Intel Xeon).", "r²SCAN+rVV10 single point of a slab in our DFT code, 3 runs (168 to 360 atoms): 78 to 394 s each on 16 vCPUs (Intel Xeon)."]}